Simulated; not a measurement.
{"material": "P6₃/mmc Er(0001) on P4₂/mnm SnO₂(100)", "family": "metals on semiconductors and insulators", "design": {"substrate": "SnO2", "film": "Er", "fit": 1}, "method": "One abrupt interface between two stoichiometric slabs in vacuum, at 0 K, with the film strained to the substrate. The bulk runs that line the slabs up are on that build too, but HSE06's edges are from an earlier one, and keep the places that they have there against the middle of r²SCAN+rVV10's gap. Indices are on the axes of each space group's standard setting. Each crystal was relaxed beforehand in r²SCAN+rVV10 in VASP. The learned potential PET-MAD ranked its faces and endings, and with D3 chose the arrangement, and but for magnetic metals and some other magnets set the film's thinning and inner displacements and each slab's far face, which DFT holds as they are. On earlier builds of our DFT code (PAW, 480 eV, dipole correction), r²SCAN+rVV10 first relaxed up to 6 Å on each side of the interface, and the same atoms of each slab alone, for up to three pairs of endings. The values are those of the pair with the highest work of separation less the cost of its two cuts, which is the potential's less what the bare slabs gain in DFT. Band edges are those of the unstrained bulk crystals in HSE06, plus any spin–orbit shift, lined up by the atoms' potentials in each slab's middle, and followed to the interface along any field there. The spin–orbit shifts of SnO₂ are from r²SCAN in VASP.", "check_against_measurements": {"summary": "The barriers were compared with published measurements on 249 pairs, whatever face was measured and with a pair's two barriers related by its measured gap, and were 0.45 eV off for electrons and 0.53 for holes (root mean square), with the largest misses on wide gaps. Their differences between two substrates under one metal beat predicting none, though for electrons only narrowly without the gaps of over 5 eV, but those between two metals on one substrate didn't: they were 0.44 eV off against 0.38, though 70% of those measured at 0.2 eV or more had the right sign. The works were compared with those of 62 pairs, mostly from liquid drops on ceramics or glass and then raised by 28% (the median by which the solid metals' calculated surface energies exceed their liquids' measured surface tensions), and were 0.76 J/m² too high on average, most of all on nitrides, SiC and diamond, and their differences were worse than predicting none (1.04 against 0.54 J/m²). The dipole is unchecked. Where two metals' barriers were calculated to differ by 0.65 eV or more, the measured difference was typically a third of that, so a ranking of metals is the calculation's, and may not hold in real contacts. The 25 electron barriers that were calculated at 0.6 eV or less, with 1.5 eV or more for holes, were 0.5 eV too low on average. About a fifth of the library was added after this comparison: most of its magnets, ordered alloys and semimetals, every crystal of over 24 atoms, and those with Pr, Nd or a noble gas. Eleven electron barriers with those metals, seven of them Cr's, were then 0.77 eV off, or 0.43 without Cr on BN, which was 2.2 eV too low. Three more were stopped unfinished.", "properties": {"electron barrier": {"bar": "missed, with an error in a change of substrate of 0.63 eV, against a bar of 0.40 and 1.31 for predicting no change", "least_change_taken_as_resolved": "0.65 eV"}, "hole barrier": {"bar": "missed, with an error in a change of substrate of 0.80 eV, against a bar of 0.40 and 1.71 for predicting no change", "least_change_taken_as_resolved": "0.8 eV"}}, "failed": {"a barrier's change between two metals on one substrate": "an error of 0.44 eV, against a bar of 0.40 and 0.38 for predicting no change", "work of separation": "an error in a change of 1.04 J/m², against a bar of 0.45 and 0.54 for predicting no change"}}, "known_limit": "Against measurements of liquid metals on crystals with a gap, this method's works of separation did worse than predicting no change. They are those of ideal, clean faces, and can be many times the measured ones, above all on diamond, SiC and nitrides.", "warnings": ["Nothing tests how far the two crystals would react in time, or whether this interface could be grown. Other faces, endings or oxygen contents can give very different values."], "caution": "Some of these results are doubtful; see the notes after them.", "substrate": {"formula": "SnO2", "space_group": "P4_2/mnm", "lattice_lengths_A": [4.752, 4.752, 3.205], "face": "(100)", "cells_in_the_ending": 1, "outer_planes_before_relaxing": "O, Sn at 0.9 Å, O at 1.8 Å, O at 2.4 Å", "on_the_relaxed_bare_face": "each element's outermost atom lies at a depth of 0.0 Å for O and 1.0 Å for Sn", "hse06_gap_eV": 2.85, "r2scan_rvv10_gap_without_spin_orbit_coupling_eV": 1.76, "spin_orbit_coupling_included": true, "bare_ionisation_energy_eV": 9.25, "bare_electron_affinity_eV": 6.4}, "film": {"formula": "Er", "space_group": "P6_3/mmc", "lattice_lengths_A": [3.568, 3.568, 5.516], "face": "(0001)", "cells_in_the_ending": 1, "outer_planes_before_relaxing": "Er, Er at 2.8 Å", "note": "The lattice lengths are the unstrained crystal's, and the bare levels the strained film's.", "bare_work_function_eV": 3.3}, "fit": "8 cells of Er(0001) on 6 of SnO₂(100), with [1-100] along [001], in 91.4 Å² and 184 atoms; the film is strained by +3.7% and −0.1% in the plane and −1.3% along its normal", "values": {"electron_barrier_eV": -0.69, "hole_barrier_eV": 3.54, "work_of_separation_J_per_m2": 5.22, "shortest_distance_across_A": 2.1, "interface_dipole_eV": -2.4}, "standard_errors": {"electron_barrier_eV": 0.69, "hole_barrier_eV": 0.69, "interface_dipole_eV": 0.69}, "definitions": {"electron_barrier_eV": "The substrate's conduction edge less the Fermi level.", "hole_barrier_eV": "The Fermi level less the substrate's valence edge.", "work_of_separation_J_per_m2": "The energy to part the interface into two relaxed slabs, with the film still strained.", "shortest_distance_across_A": "The shortest distance between an atom of the substrate and one of the film.", "interface_dipole_eV": "How far joining raises the film's levels against the substrate's, from where a common vacuum level puts them.", "standard_errors": "Rough allowances for tied endings, a field in a slab, charge in r²SCAN's bands or a semimetal's gap on the k-mesh. They aren't statistical, and leave out the method's own error."}, "search": ["the learned potential PET-MAD, with D3's dispersion, relaxed 32 placings, and has a work of separation of 5.46 J/m² for this one", "SnO₂ ends, before relaxing and in one cell of its face, in O, Sn at 0.9 Å, O at 1.8 Å, O at 2.4 Å", "Er ends, before relaxing and in one cell of its face, in Er, Er at 2.8 Å", "the potential has no spin, and was given Y in place of Er"], "other_endings": [], "bonding": "shortest distance across 2.10 Å (Er–O, the film's atom first); contacts within 1.17 times their covalent radii and 0.7 Å of both atoms' shortest: Er–O 19.7 per nm² at 2.10–2.17 Å", "structure": {"cell_A": [[6.41, 0.0, 0.0], [0.0, 14.256, 0.0], [0.0, 0.0, 46.08]], "symbols": "O Sn O O Sn O O Sn O O Sn O O Sn O O Sn O O Sn O O Sn O O Sn O O Sn O O Sn O O Sn O O Sn O O Sn O O Sn O O Sn O O Sn O O Sn O O Sn O O Sn O O Sn O O Sn O O Sn O O Sn O O Sn O O Sn O O Sn O O Sn O O Sn O O Sn O O Sn O O Sn O O Sn O O Sn O O Sn O O Sn O O Sn O O Sn O O Sn O O Sn O O Sn O O Sn O O Sn O O Sn O O Sn O O Sn O O Sn O O Sn O Er Er Er Er Er Er Er Er Er Er Er Er Er Er Er Er Er Er Er Er Er Er Er Er Er Er Er Er Er Er Er Er Er Er Er Er Er Er Er Er", "substrate_atoms": 144, "positions_from_the_learned_potential_A": [[6.41, 1.73, 6.77], [1.6, 2.32, 7.8], [0.0, 3.43, 8.66], [1.6, 0.97, 9.32], [6.41, 0.01, 10.2], [1.6, 3.82, 11.11], [0.0, 1.45, 11.66], [1.6, 2.38, 12.57], [0.0, 3.3, 13.5], [1.6, 0.92, 14.03], [0.0, 0.0, 14.95], [1.6, 3.83, 15.87], [0.0, 1.45, 16.4], [1.6, 2.38, 17.33], [0.0, 3.3, 18.25], [1.6, 0.92, 18.78], [0.0, 0.0, 19.7], [1.6, 3.86, 20.67], [0.0, 1.46, 21.17], [1.6, 2.39, 22.05], [0.0, 3.29, 23.06], [1.59, 0.96, 23.55], [0.01, 14.25, 24.44], [1.74, 2.51, 27.14], [6.41, 6.48, 6.77], [1.6, 7.07, 7.8], [0.0, 8.18, 8.66], [1.6, 5.72, 9.32], [6.41, 4.76, 10.2], [1.6, 8.57, 11.11], [0.0, 6.2, 11.66], [1.6, 7.13, 12.57], [0.0, 8.05, 13.5], [1.6, 5.68, 14.03], [0.0, 4.75, 14.95], [1.6, 8.58, 15.87], [0.0, 6.2, 16.4], [1.6, 7.13, 17.33], [0.0, 8.05, 18.25], [1.6, 5.68, 18.78], [0.0, 4.75, 19.7], [1.61, 8.61, 20.68], [0.0, 6.19, 21.21], [1.6, 7.13, 22.09], [0.0, 8.04, 23.07], [1.59, 5.72, 23.65], [6.4, 4.72, 24.53], [1.74, 6.17, 27.12], [6.41, 11.23, 6.77], [1.6, 11.83, 7.8], [0.0, 12.93, 8.66], [1.6, 10.48, 9.32], [6.41, 9.51, 10.2], [1.6, 13.33, 11.11], [0.0, 10.95, 11.66], [1.6, 11.88, 12.57], [0.0, 12.8, 13.5], [1.6, 10.43, 14.03], [0.0, 9.5, 14.95], [1.6, 13.33, 15.87], [0.0, 10.96, 16.4], [1.6, 11.88, 17.33], [0.0, 12.8, 18.25], [1.6, 10.43, 18.78], [0.0, 9.5, 19.7], [1.6, 13.36, 20.67], [6.41, 10.93, 21.19], [1.61, 11.88, 22.05], [6.41, 12.77, 23.02], [1.62, 10.48, 23.58], [0.02, 9.54, 24.47], [1.79, 13.16, 27.35], [3.2, 1.73, 6.77], [4.81, 2.32, 7.8], [3.2, 3.43, 8.66], [4.81, 0.97, 9.32], [3.2, 0.01, 10.2], [4.81, 3.82, 11.11], [3.2, 1.45, 11.66], [4.81, 2.38, 12.57], [3.2, 3.3, 13.5], [4.81, 0.92, 14.03], [3.2, 0.0, 14.95], [4.81, 3.83, 15.87], [3.2, 1.45, 16.4], [4.81, 2.38, 17.33], [3.2, 3.3, 18.25], [4.81, 0.92, 18.78], [3.2, 0.0, 19.7], [4.81, 3.87, 20.67], [3.21, 1.45, 21.18], [4.81, 2.39, 22.05], [3.21, 3.28, 23.04], [4.83, 0.97, 23.57], [3.21, 0.03, 24.44], [4.98, 0.86, 27.32], [3.2, 6.48, 6.77], [4.81, 7.07, 7.8], [3.2, 8.18, 8.66], [4.81, 5.72, 9.32], [3.2, 4.76, 10.2], [4.81, 8.57, 11.11], [3.2, 6.2, 11.66], [4.81, 7.13, 12.57], [3.2, 8.05, 13.5], [4.81, 5.68, 14.03], [3.2, 4.75, 14.95], [4.81, 8.58, 15.87], [3.2, 6.2, 16.4], [4.81, 7.13, 17.33], [3.2, 8.05, 18.25], [4.81, 5.68, 18.78], [3.2, 4.75, 19.7], [4.8, 8.61, 20.68], [3.2, 6.19, 21.22], [4.81, 7.13, 22.08], [3.2, 8.02, 23.09], [4.82, 5.72, 23.62], [3.21, 4.74, 24.47], [4.98, 7.82, 27.1], [3.2, 11.23, 6.77], [4.81, 11.83, 7.8], [3.2, 12.93, 8.66], [4.81, 10.48, 9.32], [3.2, 9.51, 10.2], [4.81, 13.33, 11.11], [3.2, 10.95, 11.66], [4.81, 11.88, 12.57], [3.2, 12.8, 13.5], [4.81, 10.43, 14.03], [3.2, 9.5, 14.95], [4.81, 13.33, 15.87], [3.2, 10.96, 16.4], [4.81, 11.88, 17.33], [3.2, 12.8, 18.25], [4.81, 10.43, 18.78], [3.2, 9.5, 19.7], [4.81, 13.36, 20.67], [3.21, 10.95, 21.18], [4.81, 11.87, 22.05], [3.21, 12.78, 23.04], [4.79, 10.46, 23.6], [3.2, 9.52, 24.51], [4.92, 11.47, 27.14], [6.08, 13.21, 39.31], [0.78, 11.43, 36.58], [6.08, 13.22, 33.73], [0.74, 11.42, 30.9], [6.06, 13.25, 27.59], [6.08, 2.52, 39.31], [0.78, 0.74, 36.58], [6.08, 2.53, 33.73], [0.81, 0.73, 30.97], [6.12, 2.54, 27.84], [2.88, 0.74, 39.31], [3.98, 13.22, 36.58], [2.88, 0.75, 33.73], [4.02, 13.23, 30.98], [2.86, 0.76, 27.7], [6.08, 6.08, 39.31], [0.78, 4.31, 36.58], [6.08, 6.1, 33.73], [0.73, 4.32, 30.91], [6.1, 6.15, 27.75], [2.88, 4.3, 39.31], [3.98, 2.52, 36.58], [2.88, 4.31, 33.73], [3.96, 2.56, 30.91], [2.72, 4.34, 27.67], [6.08, 9.65, 39.31], [0.78, 7.87, 36.58], [6.08, 9.66, 33.73], [0.79, 7.9, 30.87], [5.92, 9.66, 27.7], [2.88, 7.87, 39.31], [3.98, 6.09, 36.58], [2.88, 7.88, 33.73], [3.98, 6.08, 30.87], [2.89, 7.89, 27.57], [2.88, 11.43, 39.31], [3.98, 9.65, 36.58], [2.88, 11.44, 33.73], [3.94, 9.63, 30.9], [2.92, 11.48, 27.92]], "relaxed_positions_A": [[6.41, 1.73, 6.77], [1.6, 2.32, 7.8], [0.0, 3.43, 8.66], [1.6, 0.97, 9.32], [6.41, 0.01, 10.2], [1.6, 3.82, 11.11], [0.0, 1.45, 11.66], [1.6, 2.38, 12.57], [0.0, 3.3, 13.5], [1.6, 0.92, 14.03], [0.0, 0.0, 14.95], [1.6, 3.83, 15.87], [0.0, 1.45, 16.4], [1.6, 2.38, 17.33], [0.0, 3.3, 18.25], [1.6, 0.92, 18.78], [0.0, 0.0, 19.7], [1.6, 3.85, 20.66], [0.01, 1.45, 21.18], [1.61, 2.39, 22.07], [0.01, 3.3, 23.06], [1.6, 0.96, 23.57], [0.01, 14.25, 24.45], [1.64, 2.49, 27.13], [6.41, 6.48, 6.77], [1.6, 7.07, 7.8], [0.0, 8.18, 8.66], [1.6, 5.72, 9.32], [6.41, 4.76, 10.2], [1.6, 8.57, 11.11], [0.0, 6.2, 11.66], [1.6, 7.13, 12.57], [0.0, 8.05, 13.5], [1.6, 5.68, 14.03], [0.0, 4.75, 14.95], [1.6, 8.58, 15.87], [0.0, 6.2, 16.4], [1.6, 7.13, 17.33], [0.0, 8.05, 18.25], [1.6, 5.68, 18.78], [0.0, 4.75, 19.7], [1.6, 8.59, 20.66], [0.0, 6.19, 21.21], [1.61, 7.13, 22.09], [0.01, 8.05, 23.08], [1.62, 5.72, 23.63], [6.43, 4.75, 24.54], [1.68, 6.19, 27.12], [6.41, 11.23, 6.77], [1.6, 11.83, 7.8], [0.0, 12.93, 8.66], [1.6, 10.48, 9.32], [6.41, 9.51, 10.2], [1.6, 13.33, 11.11], [0.0, 10.95, 11.66], [1.6, 11.88, 12.57], [0.0, 12.8, 13.5], [1.6, 10.43, 14.03], [0.0, 9.5, 14.95], [1.6, 13.33, 15.87], [0.0, 10.96, 16.4], [1.6, 11.88, 17.33], [0.0, 12.8, 18.25], [1.6, 10.43, 18.78], [0.0, 9.5, 19.7], [1.6, 13.34, 20.65], [6.42, 10.93, 21.19], [1.61, 11.87, 22.06], [6.42, 12.79, 23.02], [1.62, 10.48, 23.62], [0.02, 9.54, 24.5], [1.71, 13.18, 27.33], [3.2, 1.73, 6.77], [4.81, 2.32, 7.8], [3.2, 3.43, 8.66], [4.81, 0.97, 9.32], [3.2, 0.01, 10.2], [4.81, 3.82, 11.11], [3.2, 1.45, 11.66], [4.81, 2.38, 12.57], [3.2, 3.3, 13.5], [4.81, 0.92, 14.03], [3.2, 0.0, 14.95], [4.81, 3.83, 15.87], [3.2, 1.45, 16.4], [4.81, 2.38, 17.33], [3.2, 3.3, 18.25], [4.81, 0.92, 18.78], [3.2, 0.0, 19.7], [4.81, 3.85, 20.65], [3.21, 1.44, 21.18], [4.82, 2.39, 22.06], [3.21, 3.29, 23.05], [4.83, 0.97, 23.57], [3.22, 0.02, 24.46], [4.9, 0.85, 27.3], [3.2, 6.48, 6.77], [4.81, 7.07, 7.8], [3.2, 8.18, 8.66], [4.81, 5.72, 9.32], [3.2, 4.76, 10.2], [4.81, 8.57, 11.11], [3.2, 6.2, 11.66], [4.81, 7.13, 12.57], [3.2, 8.05, 13.5], [4.81, 5.68, 14.03], [3.2, 4.75, 14.95], [4.81, 8.58, 15.87], [3.2, 6.2, 16.4], [4.81, 7.13, 17.33], [3.2, 8.05, 18.25], [4.81, 5.68, 18.78], [3.2, 4.75, 19.7], [4.81, 8.59, 20.66], [3.21, 6.18, 21.21], [4.81, 7.13, 22.09], [3.21, 8.05, 23.07], [4.82, 5.72, 23.64], [3.22, 4.74, 24.5], [4.9, 7.82, 27.14], [3.2, 11.23, 6.77], [4.81, 11.83, 7.8], [3.2, 12.93, 8.66], [4.81, 10.48, 9.32], [3.2, 9.51, 10.2], [4.81, 13.33, 11.11], [3.2, 10.95, 11.66], [4.81, 11.88, 12.57], [3.2, 12.8, 13.5], [4.81, 10.43, 14.03], [3.2, 9.5, 14.95], [4.81, 13.33, 15.87], [3.2, 10.96, 16.4], [4.81, 11.88, 17.33], [3.2, 12.8, 18.25], [4.81, 10.43, 18.78], [3.2, 9.5, 19.7], [4.81, 13.34, 20.65], [3.21, 10.94, 21.18], [4.81, 11.87, 22.06], [3.21, 12.8, 23.03], [4.81, 10.49, 23.61], [3.22, 9.52, 24.54], [4.85, 11.51, 27.12], [6.07, 13.21, 39.16], [0.77, 11.43, 36.42], [6.07, 13.22, 33.57], [0.74, 11.42, 30.86], [5.99, 13.25, 27.6], [6.07, 2.52, 39.16], [0.77, 0.74, 36.42], [6.07, 2.53, 33.57], [0.89, 0.71, 30.89], [6.07, 2.47, 27.93], [2.87, 0.74, 39.16], [3.97, 13.21, 36.42], [2.87, 0.75, 33.57], [4.1, 13.26, 30.89], [2.79, 0.76, 27.67], [6.07, 6.08, 39.16], [0.77, 4.3, 36.42], [6.07, 6.09, 33.57], [0.72, 4.33, 30.84], [6.05, 6.18, 27.78], [2.87, 4.3, 39.16], [3.97, 2.52, 36.42], [2.87, 4.31, 33.57], [3.95, 2.55, 30.86], [2.56, 4.32, 27.71], [6.07, 9.65, 39.16], [0.77, 7.87, 36.42], [6.07, 9.66, 33.57], [0.78, 7.92, 30.81], [5.77, 9.69, 27.74], [2.87, 7.86, 39.16], [3.97, 6.09, 36.42], [2.87, 7.88, 33.57], [3.97, 6.06, 30.8], [2.84, 7.86, 27.7], [2.87, 11.43, 39.16], [3.97, 9.65, 36.42], [2.87, 11.44, 33.57], [3.92, 9.63, 30.84], [2.87, 11.55, 27.95]], "largest_force_eV_per_A": 0.067}, "notes_on_the_results": {"warnings": ["The Fermi level has reached r²SCAN's own conduction band, whose carriers hold it back, so the barriers are less sure. The edges are read just behind the relaxed atoms.", "A negative barrier's size isn't reliable, since the edges were corrected after the charge had settled, and the k-mesh misses the band's extremum. It means that there is little or no barrier, and that the other is about the gap.", "The joined cell has rearranged, moving an atom of O in SnO₂ by 3.5 Å, and another search could end elsewhere.", "The crystals have begun to react or mix, and the values include that. These atoms have lost at least half of their shortest bonds to their own crystal, and are bonded to the other: 6 O of SnO₂ (from Sn to Er).", "The 4f electrons of Er are held in the core, as for a trivalent atom. The earlier builds, which ran the first relaxations and any first HSE06 run, had pslibrary's PAW files with an added f projector that was set by agreement with VASP."]}, "run_times": ["structure search with the learned potential PET-MAD and D3 (184 atoms): 609 s on 16 vCPUs (AMD EPYC).", "r²SCAN+rVV10 potentials and edges of a bulk crystal in our DFT code (6 atoms): 6 s on 16 vCPUs (Intel Xeon).", "HSE06 band edges of a bulk crystal in our DFT code (6 atoms): 5 s on 16 vCPUs (AMD EPYC).", "r²SCAN+rVV10 relaxation of a slab in our DFT code, 3 runs (40 to 184 atoms): 87 to 810 s each on 16 vCPUs (AMD EPYC).", "r²SCAN+rVV10 single point of a slab in our DFT code, 3 runs (40 to 184 atoms): 62 to 515 s each on 16 vCPUs (AMD EPYC, Intel Xeon).", "r²SCAN+rVV10 single point of a slab in our DFT code (184 atoms): 182 s on 32 vCPUs (AMD EPYC).", "r²SCAN+rVV10 single point of a slab in our DFT code (144 atoms): 212 s on 16 vCPUs (Intel Xeon).", "r²SCAN+rVV10 single point of a slab in our DFT code (40 atoms): 94 s on 8 vCPUs (AMD EPYC).", "potentials and band edges of a bulk crystal in our DFT code, in r²SCAN+rVV10 (6 atoms): 7 s on 16 vCPUs (AMD EPYC).", "HSE06 band edges of SnO₂, at listed points and over the zone, in our DFT code (6 atoms): 7 s on 16 vCPUs (AMD EPYC)."]}